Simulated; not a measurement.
{"material": "Li2Pt", "structure_type": "space group P6/mmm", "space_group": "P6/mmm (191)", "method": "Plane-wave PAW DFT in our DFT code, on a perfect, fully ordered crystal. r²SCAN, PBEsol and RPBE each relaxed it at 0 K within its space group, and searched its primitive cell for a lower electronic or magnetic state. Each keeps its own lattice. The main method is r²SCAN, whose lattice and moments any further method takes, with no such search. Spin–orbit coupling is left out unless it's named. The values are thermal means at 295 K over the interpolated bands' Fermi surface, of both spins. ρλ is the resistivity times the mean free path if every state has the same path, and at equal specularity and reflection a lower one usually means that walls and grain boundaries cost less. Its mean is that of the mean conductivity. The ballistic conductance is per area of the named plane. Sheets are counted in the double-zone scheme where the space group sticks bands together. VASP's values are at 0 K, by linear tetrahedra on its own bands. These values have no lab check of their own.", "conventional_cell_by_method": {"r²SCAN": {"a_A": 4.169, "c_A": 2.6576}, "PBEsol": {"a_A": 4.154, "c_A": 2.6433}, "RPBE": {"a_A": 4.2541, "c_A": 2.7018}}, "primitive_cell_in_r²SCAN": {"vectors_A": [[4.169, 0.0, 0.0], [-2.0845, 3.6104, 0.0], [0.0, 0.0, 2.6576]], "fractional_sites": [["Li", 0.3333, 0.6667, 0.0], ["Li", 0.6667, 0.3333, 0.0], ["Pt", 0.0, 0.0, 0.5]]}, "doubts": ["Some of these results are doubtful; see the notes after them."], "by_method": {"r²SCAN": {"rho_lambda_1e-16_ohm_m2": {"along a": 26.2, "along c": 6.71, "mean": 13.3}, "ballistic_conductance_1e15_S_m2": {"(0001)": 0.872, "(10-10)": 0.326, "(11-20)": 0.317, "(10-11)": 0.725, "mean over all planes": 0.563}, "area_of_both_spins_per_A2": 23.0, "mean_speed_1e5_m_s": 9.67, "states_per_eV_and_atom": 0.218}, "PBEsol": {"rho_lambda_1e-16_ohm_m2": {"along a": 25.2, "along c": 6.65, "mean": 13.1}, "ballistic_conductance_1e15_S_m2": {"(0001)": 0.884, "(10-10)": 0.335, "(11-20)": 0.327, "(10-11)": 0.736, "mean over all planes": 0.574}, "area_of_both_spins_per_A2": 23.4, "mean_speed_1e5_m_s": 9.07, "states_per_eV_and_atom": 0.236}, "RPBE": {"rho_lambda_1e-16_ohm_m2": {"along a": 26.7, "along c": 7.02, "mean": 13.8}, "ballistic_conductance_1e15_S_m2": {"(0001)": 0.836, "(10-10)": 0.32, "(11-20)": 0.311, "(10-11)": 0.698, "mean over all planes": 0.543}, "area_of_both_spins_per_A2": 22.1, "mean_speed_1e5_m_s": 9.03, "states_per_eV_and_atom": 0.239}, "r²SCAN with spin–orbit coupling": {"rho_lambda_1e-16_ohm_m2": {"along a": 30.1, "along c": 6.67, "mean": 13.9}, "ballistic_conductance_1e15_S_m2": {"(0001)": 0.862, "(10-10)": 0.29, "(11-20)": 0.282, "(10-11)": 0.713, "mean over all planes": 0.541}, "area_of_both_spins_per_A2": 22.0, "mean_speed_1e5_m_s": 8.89, "states_per_eV_and_atom": 0.227}, "LAK": {"rho_lambda_1e-16_ohm_m2": {"along a": 28.2, "along c": 6.6, "mean": 13.5}, "ballistic_conductance_1e15_S_m2": {"(0001)": 0.877, "(10-10)": 0.31, "(11-20)": 0.302, "(10-11)": 0.727, "mean over all planes": 0.556}, "area_of_both_spins_per_A2": 22.7, "mean_speed_1e5_m_s": 9.61, "states_per_eV_and_atom": 0.215}, "TASK": {"rho_lambda_1e-16_ohm_m2": {"along a": 27.8, "along c": 6.67, "mean": 13.5}, "ballistic_conductance_1e15_S_m2": {"(0001)": 0.869, "(10-10)": 0.313, "(11-20)": 0.304, "(10-11)": 0.722, "mean over all planes": 0.554}, "area_of_both_spins_per_A2": 22.6, "mean_speed_1e5_m_s": 10.8, "states_per_eV_and_atom": 0.191}, "HSE06": {"rho_lambda_1e-16_ohm_m2": {"along a": 25.6, "along c": 6.8, "mean": 13.3}, "ballistic_conductance_1e15_S_m2": {"(0001)": 0.861, "(10-10)": 0.336, "(11-20)": 0.326, "(10-11)": 0.722, "mean over all planes": 0.563}, "area_of_both_spins_per_A2": 23.0, "mean_speed_1e5_m_s": 11.0, "states_per_eV_and_atom": 0.186}, "r²SCAN in VASP": {"rho_lambda_1e-16_ohm_m2": {"along a": 26.2, "along c": 6.72, "mean": 13.3}, "ballistic_conductance_1e15_S_m2": {"(0001)": 0.872, "(10-10)": 0.324, "(11-20)": 0.317, "(10-11)": 0.725, "mean over all planes": 0.563}, "area_of_both_spins_per_A2": 22.9, "mean_speed_1e5_m_s": 9.68, "states_per_eV_and_atom": 0.217}}, "mean_rho_lambda": {"range_across_methods_as_percent_of_their_mean": 6.0, "over_copper's_in_the_same_functional": {"r²SCAN": 2.03, "PBEsol": 2.0, "RPBE": 1.99, "r²SCAN with spin–orbit coupling": 2.11, "LAK": 2.05, "TASK": 2.06, "HSE06": 2.02, "r²SCAN in VASP": 2.03}}, "sheets_in_r²SCAN_at_0_K_with_at_least_1_percent_of_the_area": [{"copies": 1, "form": "open", "percent_of_the_area": 49.0, "mean_speed_1e5_m_s": 7.74}, {"copies": 2, "form": "open", "percent_of_the_area": 46.0, "mean_speed_1e5_m_s": 12.0}, {"copies": 2, "form": "closed, around electrons", "percent_of_the_area": 5.2, "mean_speed_1e5_m_s": 6.93}], "percent_of_the_projected_states_within_0.1_eV_of_the_Fermi_level_in_r²SCAN": {"Li s": 46, "Li p": 5, "Pt s": 10, "Pt p": 6, "Pt d": 33}, "notes_on_the_results": {"doubts": ["In r²SCAN, RPBE and r²SCAN with spin–orbit coupling the program warned that its phonons hadn't converged with their meshes.", "Its lattice has imaginary harmonic phonons at 295 K in r²SCAN, PBEsol, RPBE and r²SCAN with spin–orbit coupling, of up to 8.2i meV. Whether the real crystal keeps this structure wasn't calculated."]}, "run_times": ["r²SCAN relaxation of the crystal, with a search for lower electronic states, in our DFT code (3 atoms): 33 s on 32 vCPUs (Intel Xeon).", "PBEsol relaxation of the crystal, with a search for lower electronic states, in our DFT code (3 atoms): 28 s on 32 vCPUs (AMD EPYC).", "RPBE relaxation of the crystal, with a search for lower electronic states, in our DFT code (3 atoms): 25 s on 32 vCPUs (Intel Xeon).", "r²SCAN Fermi surface, in our DFT code (3 atoms): 30 s on 16 vCPUs (Intel Xeon).", "PBEsol Fermi surface, in our DFT code (3 atoms): 7 s on 16 vCPUs (AMD EPYC 9755).", "RPBE Fermi surface, in our DFT code (3 atoms): 12 s on 16 vCPUs (AMD EPYC 9755).", "r²SCAN with spin–orbit coupling Fermi surface, in our DFT code (3 atoms): 26 s on 16 vCPUs (Intel Xeon).", "LAK Fermi surface, in our DFT code (3 atoms): 8 s on 16 vCPUs (Intel Xeon 6975P-C).", "TASK Fermi surface, in our DFT code (3 atoms): 8 s on 16 vCPUs (Intel Xeon).", "HSE06 Fermi surface, in our DFT code (3 atoms): 19 s on 16 vCPUs (Intel Xeon)."]}